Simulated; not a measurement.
{"formula": "TaMo9", "space_group": "P2_1/m", "property": "Bader charges", "method": {"name": "r²SCAN, with Bader's analysis of the density", "program": "our DFT code", "known_error": "In our tests on over 100 crystals, our DFT code's and VASP's mean charges of an element differed by 0.01 e in the median, and by about 0.3 e at most, in perchlorates, where our DFT code's match a calculation with all the electrons."}, "notes": ["Sites are numbered by element in the order of the structure's list, and are given only where an element's atoms differ by 0.05 e or more.", "A Bader charge is not an oxidation state: in a salt it's usually smaller, and in an alloy it also counts how the atoms share the space.", "Our own script averages the atoms' charges, and gives any maximum of the density on a bond between two like atoms of a non-metal or metalloid to those atoms.", "Electrons between the atoms, as in an electride, count as an atom's unless the density has a maximum there.", "The values leave out spin–orbit coupling."], "values": {"mean_charges_e": {"Ta": 0.61, "Mo": -0.07}, "charges_of_unlike_sites_e": {"Mo1": -0.22, "Mo2": 0.0, "Mo3": -0.08, "Mo4": 0.0, "Mo5": -0.01, "Mo6": 0.0, "Mo7": -0.22, "Mo8": -0.01, "Mo9": -0.08}, "mean_basin_volumes_Å3": {"Ta": 15.0, "Mo": 15.9}}, "structure": {"cell": {"a": 7.757, "b": 4.471, "c": 9.495, "beta": 105.81}, "sites": [["Ta", "2e", 0.0499, 0.25, 0.3996], ["Mo", "2e", 0.1538, 0.25, 0.7045], ["Mo", "2e", 0.251, 0.25, 0.9996], ["Mo", "2e", 0.3511, 0.25, 0.2973], ["Mo", "2e", 0.4506, 0.25, 0.6002], ["Mo", "2e", 0.551, 0.25, 0.9012], ["Mo", "2e", 0.6488, 0.25, 0.1994], ["Mo", "2e", 0.7445, 0.25, 0.4995], ["Mo", "2e", 0.8497, 0.25, 0.8016], ["Mo", "2e", 0.9495, 0.25, 0.0971]], "relaxed_in": "r²SCAN", "starting_structure": "a guess, made by putting other elements into another crystal's structure, and relaxing or resizing it with learned potentials"}, "ground_state": {"method": "r²SCAN", "program": "our DFT code", "energy_above_hull_meV_per_atom": 3, "magnetic_order": "none"}, "run_times": {"this_property": ["Our DFT code, r²SCAN single point with Bader charges (20 atoms, 280 k-points): 42 s on 16 vCPUs (AMD EPYC)."]}}